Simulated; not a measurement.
{"formula": "ScTiCo4Al2", "space_group": "P4/mmm", "property": "magnetic ground state among collinear orders", "method": {"name": "r²SCAN", "program": "dft", "known_error": "On metals of V to Ni other than oxides and halides in our tests, it told rightly whether a magnet has a net moment or is an antiferromagnet in 82 of 96, made strong magnets' net moments 14% too large on average, and gave moments to 13 of 22 that have no magnetic order. Its competing phases and elements may have used one too. Put on one zero, their energies agreed within 0.13 meV per atom in nine of ten, but about one magnetic run in fifty ended in another state."}, "notes": ["The moments are spins alone, and a site's is that within a sphere whose radius is about 0.4 of its atom's shortest bond.", "Plain r²SCAN's moments in the antiferromagnetic metals that we tested were about right where the measured ones are large, but 1 to 2 μB too high where those are about 2 μB or less. Plain r²SCAN also gives moments, small or large, to many metals that have no magnetic order."], "caution": "Some of these results are doubtful; see the notes after them.", "structure": {"cell": {"a": 4.145, "c": 5.949}, "sites": [["Sc", "1a", 0, 0, 0], ["Ti", "1d", 0.5, 0.5, 0.5], ["Co", "4i", 0, 0.5, 0.2609], ["Al", "1b", 0, 0, 0.5], ["Al", "1c", 0.5, 0.5, 0]], "relaxed_in": "r²SCAN", "starting_structure": "a guess, made by putting other elements into another crystal's structure, and relaxing or resizing it with learned potentials"}, "values": {"magnetic_order": "antiferromagnetic", "kind_of_order_is_decided_in_this_method": true, "net_moment_μB_per_formula_unit": 0.0, "site_moments_μB": {"Co": [0.98, -0.98]}, "list_of_orders": [{"order": "the ground state's order (spins opposed in none of the Co–Co pairs at 2.82 Å, half at 2.92 Å and none at 3.08 Å)", "energy_meV_per_magnetic_atom": -48}, {"order": "spins opposed in all of the Co–Co pairs at 2.82 Å, none at 2.92 Å and all at 3.08 Å", "energy_meV_per_magnetic_atom": -33}, {"order": "spins opposed in all of the Co–Ti pairs at 2.50 Å, none of the Co–Co pairs at 2.82 Å, none at 2.92 Å and all at 3.08 Å (0.3 μB on Ti and 0.7 μB on Co)", "energy_meV_per_magnetic_atom": -3.6}, {"order": "Co opposed to Ti (spins opposed in all of the Co–Ti pairs at 2.50 Å, none of the Co–Co pairs at 2.82 Å, none at 2.92 Å and none at 3.08 Å) (0.3 μB on Ti and 0.5 μB on Co)", "energy_meV_per_magnetic_atom": 0}]}, "ground_state": {"method": "r²SCAN", "program": "dft", "energy_above_hull_meV_per_atom": 0}, "notes_on_the_results": {"notes": ["By their coarse meshes of k-points, the list's energies can be several meV off.", "Spins are parallel out to 2.84 Å, and opposed in half of the Co–Co pairs at 2.93 Å and in none at 3.10 Å. The spins form alternating (110) layers, 2.9 Å apart.", "This is the lowest state found from 16 collinear starts. The list's distances and energies, per Co, are from rougher runs with fewer k-points, on the structure relaxed from parallel spins. With the two compared states relaxed and with the full k-points, this state lies 54 meV per Co below the state that parallel spins led to. Some spins of a parallel start turned over by themselves, so there is no relaxed parallel state to compare with. The list leaves out further states, from +4.3 up.", "In its magnetic order, a distortion strains the crystal by up to 1.1%, which is averaged out in the structure that is given."]}}